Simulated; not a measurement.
{"step": "Al(CH3)2Br* → Al(CH3)2* + Br*", "face": "Al₃Ta(110)", "method": "r²SCAN+rVV10 single points in two plane-wave PAW programs, our DFT code and VASP 6.6.1 (at 600 eV, mostly on its GW or hard potentials, with real-space projectors and from a rough start in RPBE), on a saddle and the minima on its two sides, as rev-vdW-DF2 made them from a learned potential's path. They share the slab of 84 atoms, the k-mesh and the smearing. Both values are without spin, so that they can be compared. rev-vdW-DF2 found no moment at the saddle, though r²SCAN may have a lower, magnetic state. The minima needn't be the lowest states of the reactants and products, and a star marks what is adsorbed. This tests the programs, and says nothing of the functional's own error.", "bonded": {"before": "Al to 3 Al and 1 Ta; Br to 1 Al; C to 1 Al", "top": "Al to 3 Al and 1 Ta; Br to 1 Al; C to 1 Al", "after": "Al to 3 Al and 1 Ta; Br to 2 Al; C to 1 Al"}, "top_above_the_minimum_before_it_eV": {"our DFT code": 0.133, "VASP": 0.13, "difference": "0.003 eV, 2.3% of their mean size"}, "top_above_the_minimum_after_it_eV": {"our DFT code": 0.061, "VASP": 0.062, "difference": "0.001 eV, of values near zero"}, "run_times": ["r²SCAN+rVV10 single point on a slab in our DFT code, with a search for lower electronic states, 3 runs (94 atoms): 130 to 219 s each on 16 vCPUs (AMD EPYC, Intel Xeon)."]}